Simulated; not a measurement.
{"series": "Adsorption of the chlorosilanes on TiN(111), with a full layer of O in the places of the next N, beyond DFT", "what_changes": "the number of Cl", "about": "These values are gathered from the members' own records, and the series may have further members that aren't given here. A pair of members is compared in the methods that have both. The methods disagree on it if two put it in opposite orders, each by more than any stated margin, and it's otherwise too close to tell if one is within that margin. Signs are counted likewise. A percentage is null where the mean size is within the margin. Agreement between methods doesn't show that they're right.", "quantities": [{"quantity": "adsorption energy, in eV", "methods_and_checks": ["Plane-wave PAW DFT, with one adsorbate in a periodic slab's cell. A learned potential proposed the poses, r²SCAN+rVV10 relaxed the best, and the other functionals took its lowest structure, which they relaxed again on metals and left as it was elsewhere, so another form may be lower in them. Each value is for the lowest structure found in which the adsorbate stays whole, counted from the clean slab and the free adsorbate, and is negative for binding. A member that reacted in every start, or in effect in its lowest structure, is missing. Reactions weren't searched for and no barrier was calculated, so a member with no remark on a lower product may be only metastable too. Members can also differ in their cell, as each one's coverage shows, and unlike surfaces in their slab's thickness and in how fully they're ended. The methods beyond DFT are single points on r²SCAN+rVV10's structures. The RPA takes the whole slab and PBEsol's orbitals, and rSE adds renormalised single excitations. A CCSD(T)-corrected value is RPA+rSE's on the slab, or failing that r²SCAN+rVV10's, plus CCSD(T)'s difference from it on a capped cluster."], "members": [{"member": "SiH4", "note": "1.1 per nm²; no bond to the surface; in r²SCAN+rVV10 its class is unchecked against measurements; in RPA its class is unchecked against measurements", "RPA": -0.17, "r²SCAN+rVV10": -0.21, "rev-vdW-DF2": -0.19, "vdW-DF2": -0.21}, {"member": "SiCl4", "note": "1.1 per nm²; no bond to the surface; in r²SCAN+rVV10 its class is unchecked against measurements; in RPA its class is unchecked against measurements", "RPA": -0.37, "r²SCAN+rVV10": -0.43, "rev-vdW-DF2": -0.36, "vdW-DF2": -0.4}], "agreement": {"margin": 0.05, "all methods": {"on_each_member's_sign": {"agree": 2, "disagree": 0}, "on_each_pair's_order": {"agree": 1, "disagree": 0}}, "r²SCAN+rVV10 against RPA": {"on_each_member's_sign": {"agree": 2, "disagree": 0}, "on_each_pair's_order": {"agree": 1, "disagree": 0}, "mean_difference": -0.05, "mean_absolute_difference_as_percent_of_the_mean_size": 18.5, "mean_absolute_difference_in_changes_between_members_as_percent_of_their_mean_size": 10.0}, "rev-vdW-DF2 against RPA": {"on_each_member's_sign": {"agree": 2, "disagree": 0}, "on_each_pair's_order": {"agree": 1, "disagree": 0}, "mean_difference": -0.005, "mean_absolute_difference_as_percent_of_the_mean_size": 5.6, "mean_absolute_difference_in_changes_between_members_as_percent_of_their_mean_size": 15.0}, "vdW-DF2 against RPA": {"on_each_member's_sign": {"agree": 2, "disagree": 0}, "on_each_pair's_order": {"agree": 1, "disagree": 0}, "mean_difference": -0.035, "mean_absolute_difference_as_percent_of_the_mean_size": 13.0, "mean_absolute_difference_in_changes_between_members_as_percent_of_their_mean_size": 5.0}}}]}